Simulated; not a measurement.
{"formula": "Y2Ni3AgSn4", "space_group": "P-4m2", "property": "orbital make-up of the electronic states", "method": {"name": "r²SCAN, with Löwdin's projections of the states", "program": "our DFT code", "known_error": "In our tests on 61 crystals, our DFT code and VASP agreed within 0.05 eV on a centre and 1 point on a share nine times in ten, but another choice of orbitals often changes a share by 10 to 60% of itself, and typically moves a centre by 0.1 eV, or by 0.3 for an early metal's d and 0.7 for a metal's p."}, "notes": ["Our DFT code projects the states on free atoms' orbitals, made orthogonal by Löwdin's method, and our own script averages over energy, so counts and shares are approximate.", "A shell's centre is the mean energy of the middle 80% of its filled states, over all its element's atoms, and its marks are the means around their 10% and 90% points. Its count includes its share of the bonds, so a formally empty shell has one too.", "Energies are from the Fermi level, and states are counted down to −12 eV, or −17 for Y 4d, Sn 5s and Sn 5p. A shell may have gaps between its marks, so its centre is a mean and needn't be a level. Weight in a distant band can pull a mark far out, and the centre too.", "Densities of states are of both spins, and are converged to about 5%, except beside narrow peaks and in dips. Those at the Fermi level are averaged over about 0.1 eV, so beside a steep edge they take in its tail.", "The rest of the states lies in shells that aren't named, such as most elements' outer s, or in no orbital, as between the atoms. Most metals' empty p shells aren't projected on, so their neighbours' counts and shares take in part of that weight.", "The d shell of Y is wide enough to take in part of the neighbours' states, so its weight in the filled states and at the Fermi level can be too high.", "These states are calculated without spin–orbit coupling, which would split Sn 5p."], "structure": {"cell": {"a": 4.37, "c": 10.466}, "sites": [["Y", "2g", 0, 0.5, 0.2508], ["Ni", "1a", 0, 0, 0], ["Ni", "2g", 0, 0.5, 0.6229], ["Ag", "1b", 0.5, 0.5, 0], ["Sn", "1c", 0.5, 0.5, 0.5], ["Sn", "1d", 0, 0, 0.5], ["Sn", "2g", 0, 0.5, 0.8566]], "relaxed_in": "r²SCAN", "starting_structure": "a guess, made by putting other elements into a known structure and scaling its cell"}, "values": {"filled_shells": {"Y 4d": {"electrons_per_atom": 2.1, "centre_eV": -2.29, "lower_mark_eV": -7.0, "upper_mark_eV": -0.3}, "Ni 3d": {"electrons_per_atom": 9.0, "centre_eV": -1.86, "lower_mark_eV": -3.1, "upper_mark_eV": -0.8}, "Ag 4d": {"electrons_per_atom": 9.7, "centre_eV": -5.58, "lower_mark_eV": -6.2, "upper_mark_eV": -4.3}, "Sn 5s": {"electrons_per_atom": 1.4, "centre_eV": -8.01, "lower_mark_eV": -10.2, "upper_mark_eV": -3.6}, "Sn 5p": {"electrons_per_atom": 3.0, "centre_eV": -3.23, "lower_mark_eV": -6.6, "upper_mark_eV": -0.8}}, "states_at_the_fermi_level_per_eV_per_atom": 0.42, "mean_states_per_eV_per_atom_in_ranges_from_the_fermi_level": {"−1.5 to 0 eV": 0.88, "−0.3 to 0 eV": 0.48, "0 to 0.3 eV": 0.41, "0 to 1.5 eV": 0.33}, "shares_at_the_fermi_level_percent": {"Ni 3d": 33, "Y 4d": 28, "Sn 5p": 27, "Sn 5s": 3, "Ag 4d": 2, "the rest": 7}, "states_at_the_fermi_level_per_eV_per_atom_of_its_element": {"Y 4d": 0.58, "Ni 3d": 0.47, "Ag 4d": 0.066, "Sn 5s": 0.034, "Sn 5p": 0.28}}, "ground_state": {"method": "r²SCAN", "program": "our DFT code", "energy_above_hull_meV_per_atom": 58, "magnetic_order": "none"}, "notes_on_the_results": {"notes": ["Within 1.5 eV of the Fermi level the density of states, per eV and atom and averaged over about 0.1 eV, is highest (1.37) at −1.30 eV. Within 1.5 eV of the Fermi level it is lowest (0.15) at +1.45 eV."]}, "run_times": {"this_property": ["Our DFT code, r²SCAN single point with density of states (10 atoms, 256 k-points, 1,575-point k-mesh for the density of states): 43 s on 16 vCPUs (AMD EPYC)."]}}